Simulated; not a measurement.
{"reaction": "Ru(cyclo[CHCHCHCHN])(EtCp) + Si(CH3)(OSiH3)3 → Ru(EtCp)(CH3) + Si(OSiH3)3(cyclo[NCHCHCHCH])", "site": "Si(CH3)(OSiH3)3 stands for a methyl. The surface is a low-k SiOCH.", "what": "Exchange. It breaks Ru–N and Si–C, and makes Ru–C and Si–N.", "abbreviations": {"EtCp": "ethylcyclopentadienyl, C7H9"}, "about": "In area-selective deposition, unwanted growth often starts at a few sites or flaws of the surface that should stay bare. This is one first reaction at such a site, of a precursor, a fragment of one, an inhibitor, a co-reactant or a by-product. The second reactant is a small molecule that stands for one site of a surface, and its other groups only cap the bonds that would go on into the solid. It's free in the gas, so it lacks the solid's stiffness, crowding and neighbouring sites, and a cap that bends round and binds can set a value or a trend. Each molecule is taken as a monomer, though some dimerise, as many of Al's do. The entropies and rates are those of two free molecules, so they don't give a chance of sticking to a surface. The reaction was listed by rule, so the same pair may react faster in another way, and its molecules may never have been made. A complex may be held by a cap, and needn't be the lowest. Formulas show which atoms were joined at the start, and no multiple bonds.", "method": {"program": "PySCF 2.15.1, in Gaussian basis sets with density fitting. Elements beyond Kr have scalar-relativistic core potentials, and lighter ones no relativity.", "search": "The learned potential OrbMol-v2 searched each molecule's shapes, conformers and spins. It sought the path from random guesses with the bonds half made, and by drawing the free molecules together, and followed each saddle down on both sides. Isomers of one complex are taken to interconvert freely.", "structures": "The lowest few forms of each molecule and the lowest path's saddles were relaxed in ωB97X-D3(BJ), in def2-TZVP with def2-SVP on C and H. So were that path's intermediates, and the reactants' complex and the deepest one where the potential binds them by over 34 kJ/mol, in one whole spin. That functional also gave the harmonic vibrations (by finite differences), the dipoles, the Mayer bond orders and the Hirshfeld charges, whose free atoms are spherical, spin-restricted Hartree–Fock ones.", "energies": "Single points on those structures in def2-TZVPD, with no counterpoise correction. ωB97M-V is the main method, and each molecule has the spin that is lowest in it. Open shells are unrestricted, and so is a singlet saddle, pair's complex or molecule with a partly filled d shell, where ωB97X-D3(BJ) finds that lower. Those states were tested for stability only in that functional, from which the others start. The d⁰ molecules of Cr, Ru and Os were tested too, unless a doubt says otherwise, but are taken as open shells only where all four functionals prefer that by 8 kJ/mol or more, since exact exchange favours it. Other singlet molecules are restricted and untested. r²SCAN has no exact exchange, and usually puts barriers too low. Spin–orbit coupling is left out, but for the levels of free O, OH and halogen atoms, which are from separate first-order PBE0 runs in our DFT code.", "thermal_terms": "Ideal gases at 1 bar, of rigid rotors with unscaled harmonic vibrations, each in one conformer. The entropy of modes under about 100 cm⁻¹ is damped by Grimme's formula. All the methods share these terms."}, "known_errors": ["Against measurements on small molecules, ωB97M-V missed three of our five marks. Its reaction enthalpies are off by 7 kJ/mol on average (8%) in 27 cases with no transition metal, which passed, and by 20 (24%) in 14 with one, which missed. Its 16 rates of abstraction are off threefold on average, which passed. Its 12 other rates are off twentyfold, and their changes between like cases by 106%, which missed. The worst are its only two of transition metals: Ti(NMe2)4 with NH3 is ten million times too slow, for no known reason, and Fe(CO)4 with H2, which changes spin, 20,000 times too fast. Its 20 activation energies are off by 7 kJ/mol (42%), which missed. In that order CCSD(T), which lacks that Ti case, is off by 6%, 16%, elevenfold, eightfold and 21%. Four more cases have no calculated rate. Nearly all the rates are of silanes and germanes, and none is of Mo, W, Ru, Rh or Ir, nor of an exchange between centres, a silylation, an addition to an oxo or a transfer of O.", "In 47 random cases with a rate, most of them small, a separate search from other random starts gave one over ten times higher in 1 (2%), by 300,000 times, and over ten times lower in 2.", "DFT refines only the potential's lowest saddle for a stage, unless that fails. ", "No site's model was checked against a measurement on a surface. So a small difference between two sites may be chance."], "molecules": {"Ru(cyclo[CHCHCHCHN])(EtCp)": {"spin": "singlet", "reacting_bonds": ["Ru–N 2.18 Å, order 0.42"], "charges_e": ["Ru +0.31"], "dipole_D": 1.69, "symmetry_number": 1}, "Si(CH3)(OSiH3)3": {"spin": "singlet", "reacting_bonds": ["Si–C 1.84 Å, order 1.22"], "charges_e": ["Si +0.57"], "dipole_D": 0.15, "symmetry_number": 3}, "Ru(EtCp)(CH3)": {"spin": "singlet", "reacting_bonds": ["Ru–C 2.06 Å, order 0.93"], "charges_e": ["Ru +0.36"], "dipole_D": 1.28, "symmetry_number": 1}, "Si(OSiH3)3(cyclo[NCHCHCHCH])": {"spin": "singlet", "reacting_bonds": ["Si–N 1.74 Å, order 1.03"], "charges_e": ["Si +0.61"], "dipole_D": 0.4, "symmetry_number": 1}}, "reaction_enthalpy_at_298_K_kJ_mol": {"ωB97M-V": 230.7, "PW6B95-D3(BJ)": 234.6, "PBE0-D3(BJ)": 226.8, "r²SCAN-D4": 220.9, "range": "13.7 kJ/mol, 6% of their mean size", "signs": "agree"}, "of_which_zero_point_kJ_mol": -8.5, "reaction_entropy_at_298_K_J_mol_K": 42.2, "ωB97M-V_reaction_free_energy_at_1_bar_kJ_mol": {"100 °C": 215.8, "200 °C": 212.6, "300 °C": 209.6, "400 °C": 206.7}, "paths": [{"whole_spin": "singlet", "tries": 372, "path": "The lowest that one search found, which DFT didn't confirm whole, so it has no rate. A lower one may exist.", "another_search": "Those tries were in two searches, of which the other gave a path that DFT didn't confirm whole.", "stages": [{"saddle_between": "the reactants' complex and an intermediate with both the old and the new bonds, by descents on the potential, whose saddle is like this one", "imaginary_mode_cm-1": "67i", "enthalpy_over_the_free_reactants_at_298_K_kJ_mol": {"ωB97M-V": 166.8, "PW6B95-D3(BJ)": 166.5, "PBE0-D3(BJ)": 161.7, "r²SCAN-D4": 154.4, "range": "12.4 kJ/mol, 8% of their mean size", "signs": "agree"}, "of_which_zero_point_kJ_mol": 1.5, "entropy_at_298_K_J_mol_K": -216.0, "parting": ["Ru–N 2.10 Å, order 0.33", "Si–C 1.89 Å, order 1.02"], "forming": ["Ru–C 2.44 Å, order 0.27", "Si–N 2.42 Å, order 0.19"], "other_bonds_between_the_two": ["Ru–H 1.86 Å, order 0.20"], "charge_on_the_first_reactants_atoms_e": 0.17, "structure_Å": "Ru 0.00 0.00 0.00; C -2.88 1.21 -2.15; H -3.57 2.01 -2.45; H -3.02 0.99 -1.09; H -3.16 0.30 -2.72; C -1.43 1.61 -2.43; H -1.29 1.78 -3.52; H -1.21 2.58 -1.95; C -0.40 0.61 -1.99; C -0.59 -0.82 -1.85; H -1.52 -1.36 -1.99; C 0.66 -1.38 -1.43; H 0.85 -2.43 -1.19; C 1.62 -0.31 -1.32; H 2.66 -0.42 -1.01; C 0.96 0.91 -1.69; H 1.41 1.90 -1.70; C -2.90 -2.09 0.93; H -3.62 -2.86 0.64; C -3.17 -0.71 1.13; H -4.14 -0.22 1.07; C -1.96 -0.11 1.49; H -1.79 0.88 1.90; N -0.96 -1.08 1.52; C -1.54 -2.27 1.16; H -0.93 -3.16 1.05; C 1.08 0.94 1.98; H 0.64 1.52 2.81; H 2.11 1.28 1.85; H 0.54 1.41 1.09; Si 1.15 -0.81 2.67; O 1.47 -2.13 1.75; Si 2.94 -2.82 1.48; H 3.53 -3.41 2.70; H 2.71 -3.90 0.48; H 3.89 -1.84 0.89; O 2.64 -0.64 3.42; Si 3.07 -1.01 4.96; H 2.59 -2.37 5.34; H 2.52 -0.03 5.93; H 4.55 -0.99 5.04; O 0.20 -1.05 3.98; Si -1.05 -2.02 4.43; H -0.86 -3.40 3.92; H -1.03 -2.05 5.92; H -2.35 -1.47 3.98"}, {"no_saddle_in_DFT": "The potential has one between an intermediate with both the old and the new bonds and the products' complex. Its run crashed, or ran out of time or memory."}], "lowest_complexes_found": [{"what": "the reactants' complex", "enthalpy_over_the_free_reactants_at_298_K_kJ_mol": {"ωB97M-V": -32.5, "PW6B95-D3(BJ)": -32.2, "PBE0-D3(BJ)": -29.7, "r²SCAN-D4": -27.7, "range": "4.8 kJ/mol, 16% of their mean size", "signs": "agree"}, "entropy_at_298_K_J_mol_K": -195.3, "parting": ["Ru–N 2.18 Å, order 0.37", "Si–C 1.84 Å, order 1.22"], "forming": ["Ru–C 4.24 Å, order 0.00", "Si–N 3.34 Å, order 0.00"], "charge_on_the_first_reactants_atoms_e": 0.09}, {"what": "an intermediate with both the old and the new bonds", "enthalpy_over_the_free_reactants_at_298_K_kJ_mol": {"ωB97M-V": 168.3, "PW6B95-D3(BJ)": 163.5, "PBE0-D3(BJ)": 162.3, "r²SCAN-D4": 157.2, "range": "11.1 kJ/mol, 7% of their mean size", "signs": "agree"}, "entropy_at_298_K_J_mol_K": -216.3, "parting": ["Ru–N 2.16 Å, order 0.28", "Si–C 1.92 Å, order 0.97"], "forming": ["Ru–C 2.40 Å, order 0.31", "Si–N 2.08 Å, order 0.46"], "other_bonds_between_the_two": ["Ru–H 1.87 Å, order 0.20"], "charge_on_the_first_reactants_atoms_e": 0.29}]}], "run_times": ["search over shapes, conformers and spins, with the learned potential OrbMol-v2, 2 runs (25 to 26 atoms): 154 to 200 s each on 16 vCPUs (AMD EPYC).", "ωB97X-D3(BJ) relaxations and vibrations, and single points in four functionals, in PySCF (26 atoms): 8,035 s on 8 vCPUs (AMD EPYC).", "search over shapes, conformers and spins, with the learned potential OrbMol-v2, 2 runs (20 to 21 atoms): 109 to 138 s each on 4 vCPUs (AMD EPYC).", "ωB97X-D3(BJ) relaxations and vibrations, and single points in four functionals, in PySCF, 3 runs (20 to 25 atoms): 697 to 5,003 s each on 16 vCPUs (AMD EPYC, Intel Xeon).", "search for a reaction's path, with the learned potential OrbMol-v2 (46 atoms): 3,420 s on 16 vCPUs (AMD EPYC).", "ωB97X-D3(BJ) saddle search and vibrations, and single points in four functionals, in PySCF, 2 runs (46 atoms): 30,883 to 37,057 s each on 32 vCPUs (AMD EPYC).", "a saddle search in PySCF, with no result as it passed its time limit, 2 runs: 60,004 s each on 32 vCPUs (AMD EPYC, Intel Xeon).", "ωB97X-D3(BJ) saddle search and vibrations, and single points in four functionals, in PySCF (46 atoms): 46,635 s on 60 vCPUs (Intel Xeon).", "ωB97X-D3(BJ) relaxation of a complex, its vibrations, and single points in four functionals, in PySCF, 4 runs (46 atoms): 24,041 to 54,758 s each on 32 vCPUs (AMD EPYC).", "search for a reaction's path, with the learned potential OrbMol-v2 (46 atoms): 7,324 s on 32 vCPUs (AMD EPYC).", "a saddle search in PySCF, with no result as it passed its time limit: 60,004 s on 60 vCPUs (AMD EPYC)."]}